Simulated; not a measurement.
{"reaction": "Zn(C2H5)2 + O → Zn(CH3CH)(C2H5) + OH", "what": "Abstraction in the gas: O takes H from C.", "about": "One reaction of two uncharged molecules in the gas. The first is a precursor for atomic layer or chemical vapour deposition, a fragment of one or the product of its earlier exchanges, and the other a co-reactant, etchant, by-product or radical that it may meet. Such reactions run where doses overlap, and are only analogues of those on a surface. The reaction was listed by rule, so the same pair may react faster in another way, and its molecules may never have been made. Each is taken as a monomer, though some, such as BH3 and many of Al's, dimerise. Formulas show which atoms are joined, and no multiple bonds.", "method": {"program": "PySCF 2.15.1, in Gaussian basis sets with density fitting. Elements beyond Kr have scalar-relativistic core potentials, and lighter ones no relativity.", "search": "The learned potential OrbMol-v2 searched each molecule's shapes, conformers and spins. It sought the path from random guesses with the bonds half made, and by drawing the free molecules together, and followed each saddle down on both sides. Isomers of one complex are taken to interconvert freely.", "structures": "The lowest few forms of each molecule and the lowest path's saddles were relaxed in ωB97X-D3(BJ), in def2-TZVP with def2-SVP on C and H. So were that path's intermediates, and the reactants' complex and the deepest one where the potential binds them by over 34 kJ/mol, in one whole spin. That functional also gave the harmonic vibrations (by finite differences), the dipoles, the Mayer bond orders and the Hirshfeld charges, whose free atoms are spherical, spin-restricted Hartree–Fock ones.", "energies": "Single points on those structures in def2-TZVPD, with no counterpoise correction. ωB97M-V is the main method, and each molecule has the spin that is lowest in it. Open shells are unrestricted, and so is a singlet saddle, pair's complex or molecule with a partly filled d shell, where ωB97X-D3(BJ) finds that lower. Those states were tested for stability only in that functional, from which the others start. The d⁰ molecules of Cr, Ru and Os were tested too, unless a doubt says otherwise, but are taken as open shells only where all four functionals prefer that by 8 kJ/mol or more, since exact exchange favours it. Other singlet molecules are restricted and untested. r²SCAN has no exact exchange, and usually puts barriers too low. Spin–orbit coupling is left out, but for the levels of free O, OH and halogen atoms, which are from separate first-order PBE0 runs in our DFT code.", "CCSD(T)": "On restricted Hartree–Fock orbitals with a frozen core, in def2-TZVPP, plus MP2's change on going to def2-QZVPP. It isn't extrapolated to a complete basis. Transition metals' outer s and p shells, and the d shells of Ga to Br and In to I, are correlated in these valence bases with no counterpoise correction, which overbinds their saddles and complexes (by up to 26 kJ/mol, or 39%, in a few tests in MP2).", "thermal_terms": "Ideal gases at 1 bar, of rigid rotors with unscaled harmonic vibrations, each in one conformer. The entropy of modes under about 100 cm⁻¹ is damped by Grimme's formula. All the methods share these terms.", "rates": "Transition-state theory from the free reactants over each saddle, with Eckart's tunnelling. That is in series with their meeting, as hard spheres 5 Å across, and with the products' parting, by detailed balance with such a meeting (or for a single product, with its falling apart at kT/h). They're forward rates, in the limit of high pressure, with any complex in a steady state. An error of 10 kJ/mol changes one eightfold at 300 °C. The shared entropies' error can be tenfold too, and isn't in the spread."}, "known_errors": ["Against measurements on small molecules, ωB97M-V missed three of our five marks. Its reaction enthalpies are off by 7 kJ/mol on average (8%) in 27 cases with no transition metal, which passed, and by 20 (24%) in 14 with one, which missed. Its 16 rates of abstraction are off threefold on average, which passed. Its 12 other rates are off twentyfold, and their changes between like cases by 106%, which missed. The worst are its only two of transition metals: Ti(NMe2)4 with NH3 is ten million times too slow, for no known reason, and Fe(CO)4 with H2, which changes spin, 20,000 times too fast. Its 20 activation energies are off by 7 kJ/mol (42%), which missed. In that order CCSD(T), which lacks that Ti case, is off by 6%, 16%, elevenfold, eightfold and 21%. Four more cases have no calculated rate. Nearly all the rates are of silanes and germanes, and none is of Mo, W, Ru, Rh or Ir, nor of an exchange between centres, a silylation, an addition to an oxo or a transfer of O.", "In 47 random cases with a rate, most of them small, a separate search from other random starts gave one over ten times higher in 1 (2%), by 300,000 times, and over ten times lower in 2.", "DFT refines only the potential's lowest saddle for a stage, unless that fails. "], "molecules": {"Zn(C2H5)2": {"spin": "singlet", "reacting_bonds": ["C–H 1.11 Å, order 0.94"], "charges_e": ["Zn +0.48", "C -0.26"], "dipole_D": 0.13, "symmetry_number": 2}, "O": {"spin": "triplet", "dipole_D": 0.0, "symmetry_number": 1}, "Zn(CH3CH)(C2H5)": {"spin": "doublet", "charges_e": ["Zn +0.45"], "dipole_D": 0.43, "symmetry_number": 1}, "OH": {"spin": "doublet", "reacting_bonds": ["O–H 0.98 Å, order 0.99"], "charges_e": ["O -0.17"], "dipole_D": 1.75, "symmetry_number": 1}}, "reaction_enthalpy_at_298_K_kJ_mol": {"ωB97M-V": -33.5, "PW6B95-D3(BJ)": -32.5, "PBE0-D3(BJ)": -39.4, "r²SCAN-D4": -58.5, "CCSD(T)": -26.0, "range": "32.5 kJ/mol, 86% of their mean size", "signs": "agree"}, "of_which_zero_point_kJ_mol": -12.8, "reaction_entropy_at_298_K_J_mol_K": 39.5, "ωB97M-V_reaction_free_energy_at_1_bar_kJ_mol": {"100 °C": -48.3, "200 °C": -52.3, "300 °C": -56.3, "400 °C": -60.4}, "paths": [{"whole_spin": "triplet", "tries": 208, "path": "The lowest found. A lower one may exist.", "stages": [{"saddle_between": "the reactants' complex and the products' complex, by descents on the potential, whose saddle is like this one", "imaginary_mode_cm-1": "1575i", "enthalpy_over_the_free_reactants_at_298_K_kJ_mol": {"ωB97M-V": -91.5, "PW6B95-D3(BJ)": -101.8, "PBE0-D3(BJ)": -109.5, "r²SCAN-D4": -148.3, "CCSD(T)": -85.3, "range": "63.0 kJ/mol, 59% of their mean size", "signs": "agree"}, "of_which_zero_point_kJ_mol": -16.3, "entropy_at_298_K_J_mol_K": -107.6, "parting": ["C–H 1.29 Å, order 0.53"], "forming": ["O–H 1.21 Å, order 0.46"], "other_bonds_between_the_two": ["Zn–O 1.82 Å, order 0.86", "C–O 2.40 Å, order 0.12"], "charge_on_the_first_reactants_atoms_e": 0.39, "spin_on_them": 1.4, "structure_Å": "Zn 0.00 0.00 0.00; C -1.77 -0.78 0.13; H -2.29 -0.35 1.01; H -2.36 -0.48 -0.75; C -1.75 -2.32 0.25; H -1.26 -2.78 -0.62; H -1.20 -2.65 1.14; H -2.76 -2.74 0.32; C 2.06 -1.50 -0.65; H 2.18 -0.24 -0.40; H 2.08 -1.75 -1.72; C 2.37 -2.48 0.42; H 3.42 -2.83 0.35; H 2.24 -2.04 1.42; H 1.73 -3.37 0.34; O 1.64 0.79 -0.06"}], "lowest_complexes_found": [{"what": "the products' complex", "enthalpy_over_the_free_reactants_at_298_K_kJ_mol": {"ωB97M-V": -197.1, "PW6B95-D3(BJ)": -198.6, "PBE0-D3(BJ)": -203.4, "r²SCAN-D4": -242.9, "range": "45.8 kJ/mol, 22% of their mean size", "signs": "agree"}, "entropy_at_298_K_J_mol_K": -83.7, "parting": ["C–H 4.14 Å, order 0.00"], "forming": ["O–H 0.96 Å, order 0.96"], "other_bonds_between_the_two": ["Zn–O 1.80 Å, order 0.94"], "charge_on_the_first_reactants_atoms_e": 0.47, "spin_on_them": 1.98}, {"what": "the reactants' complex", "enthalpy_over_the_free_reactants_at_298_K_kJ_mol": {"ωB97M-V": -116.5, "PW6B95-D3(BJ)": -121.1, "PBE0-D3(BJ)": -121.8, "r²SCAN-D4": -155.0, "range": "38.5 kJ/mol, 30% of their mean size", "signs": "agree"}, "entropy_at_298_K_J_mol_K": -98.4, "parting": ["C–H 1.10 Å, order 0.95"], "forming": ["O–H 3.43 Å, order 0.00"], "other_bonds_between_the_two": ["Zn–O 1.83 Å, order 0.89"], "charge_on_the_first_reactants_atoms_e": 0.35, "spin_on_them": 1.04}]}], "rates": {"°C": [100, 200, 300, 400], "log10_rate_constant_cm3_per_molecule_and_s": {"ωB97M-V": [-9.2, -9.2, -9.1, -9.1], "PW6B95-D3(BJ)": [-9.2, -9.2, -9.1, -9.1], "PBE0-D3(BJ)": [-9.2, -9.2, -9.1, -9.1], "r²SCAN-D4": [-9.2, -9.2, -9.1, -9.1], "CCSD(T)": [-9.2, -9.2, -9.1, -9.1], "range": [0.0, 0.0, 0.0, 0.0]}, "ωB97M-V_log10_chance_per_collision": [0.0, 0.0, 0.0, 0.0], "ωB97M-V_limited_at_300_°C_by": "the reactants' meeting, so this is only a ceiling, and the need to line up can make the real rate far lower", "ωB97M-V_tunnelling_factor_at_the_highest_saddle": [1.0, 1.0, 1.0, 1.0]}, "doubts": ["Some of these results are doubtful; see the notes after them."], "notes_on_the_results": {"doubts": ["Its highest saddle lies below the free reactants in electronic energy, where transition-state theory overstates the rate. No barrier was sought on the way into the complex before it.", "At 100 °C and 1 bar a complex's free energy in ωB97M-V is 117 kJ/mol under both the free reactants' and the products'. So once collisions have cooled it the pair can be held there, and the products may come far more slowly than this rate, which counts only free reactants."]}, "run_times": ["search over shapes, conformers and spins, with the learned potential OrbMol-v2, 3 runs (2 to 15 atoms): 9 to 31 s each on 4 vCPUs (AMD EPYC, Intel Xeon).", "ωB97X-D3(BJ) relaxations and vibrations, and single points in four functionals, in PySCF (15 atoms): 303 s on 8 vCPUs (AMD EPYC).", "ωB97X-D3(BJ) relaxations and vibrations, and single points in four functionals, in PySCF, 3 runs (1 to 14 atoms): 5 to 887 s each on 4 vCPUs (AMD EPYC, Intel Xeon).", "search for a reaction's path, with the learned potential OrbMol-v2, 2 runs (16 atoms): 366 to 389 s each on 16 vCPUs (AMD EPYC).", "ωB97X-D3(BJ) saddle search and vibrations, and single points in four functionals, in PySCF (16 atoms): 739 s on 8 vCPUs (AMD EPYC).", "ωB97X-D3(BJ) relaxation of a complex, its vibrations, and single points in four functionals, in PySCF, 2 runs (16 atoms): 878 to 922 s each on 8 vCPUs (Intel Xeon).", "CCSD(T) in a triple-zeta basis, and MP2 in that and a quadruple-zeta one, in PySCF, 2 runs (14 to 16 atoms): 5,420 to 17,358 s each on 32 vCPUs (AMD EPYC).", "CCSD(T) in a triple-zeta basis, and MP2 in that and a quadruple-zeta one, in PySCF (15 atoms): 1,568 s on 16 vCPUs (AMD EPYC).", "CCSD(T) in a triple-zeta basis, and MP2 in that and a quadruple-zeta one, in PySCF, 2 runs (1 to 2 atoms): 5 s each on 4 vCPUs (AMD EPYC)."]}